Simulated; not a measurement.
{"series": "Adsorption of H2S and the thiols, RSH, on Ir(111), with a quarter layer of O in fcc hollows (2×2)", "what_changes": "the group R", "about": "These values are gathered from the members' own records, and the series may have further members that aren't given here. A pair of members is compared in the methods that have both. The methods disagree on it if two put it in opposite orders, each by more than any stated margin, and it's otherwise too close to tell if one is within that margin. Signs are counted likewise. A percentage is null where the mean size is within the margin. Agreement between methods doesn't show that they're right.", "quantities": [{"quantity": "adsorption energy, in eV", "methods_and_checks": ["Plane-wave PAW DFT, with one adsorbate in a periodic slab's cell. A learned potential proposed the poses, r²SCAN+rVV10 relaxed the best, and the other functionals took its lowest structure, which they relaxed again on metals and left as it was elsewhere, so another form may be lower in them. Each value is for the lowest structure found in which the adsorbate stays whole, counted from the clean slab and the free adsorbate, and is negative for binding. A member that reacted in every start, or in effect in its lowest structure, is missing. Reactions weren't searched for and no barrier was calculated, so a member with no remark on a lower product may be only metastable too. Members can also differ in their cell, as each one's coverage shows, and unlike surfaces in their slab's thickness and in how fully they're ended."], "members": [{"member": "H2S", "note": "1.0 per nm²; S bonded to the surface's Ir at 2.33 Å; its class is unchecked against measurements", "r²SCAN+rVV10": -1.51, "rev-vdW-DF2": -1.34, "vdW-DF2": -0.86, "RPBE": -0.67}, {"member": "MeSH", "note": "1.0 per nm²; S bonded to the surface's Ir at 2.32 Å; its class is unchecked against measurements", "r²SCAN+rVV10": -1.81, "rev-vdW-DF2": -1.6, "vdW-DF2": -1.11, "RPBE": -0.77}, {"member": "EtSH", "note": "1.0 per nm²; S bonded to the surface's Ir at 2.32 Å; its class is unchecked against measurements", "r²SCAN+rVV10": -1.87, "rev-vdW-DF2": -1.65, "vdW-DF2": -1.14}, {"member": "BuSH", "note": "1.0 per nm²; S bonded to the surface's Ir at 2.33 Å, hydrogen-bonded; its class is unchecked against measurements", "r²SCAN+rVV10": -2.05, "rev-vdW-DF2": -1.79, "vdW-DF2": -1.27}], "agreement": {"margin": 0.05, "all methods": {"on_each_member's_sign": {"agree": 4, "disagree": 0}, "on_each_pair's_order": {"agree": 5, "disagree": 0, "too_close_to_tell": 1}}, "rev-vdW-DF2 against r²SCAN+rVV10": {"on_each_member's_sign": {"agree": 4, "disagree": 0}, "on_each_pair's_order": {"agree": 5, "disagree": 0, "too_close_to_tell": 1}, "mean_difference": 0.215, "mean_absolute_difference_as_percent_of_the_mean_size": 11.9, "mean_absolute_difference_in_changes_between_members_as_percent_of_their_mean_size": 16.7}, "vdW-DF2 against r²SCAN+rVV10": {"on_each_member's_sign": {"agree": 4, "disagree": 0}, "on_each_pair's_order": {"agree": 5, "disagree": 0, "too_close_to_tell": 1}, "mean_difference": 0.715, "mean_absolute_difference_as_percent_of_the_mean_size": 39.5, "mean_absolute_difference_in_changes_between_members_as_percent_of_their_mean_size": 25.0}, "RPBE against r²SCAN+rVV10": {"on_each_member's_sign": {"agree": 2, "disagree": 0}, "on_each_pair's_order": {"agree": 1, "disagree": 0}, "mean_difference": 0.94, "mean_absolute_difference_as_percent_of_the_mean_size": 56.6, "mean_absolute_difference_in_changes_between_members_as_percent_of_their_mean_size": 66.7}}}]}